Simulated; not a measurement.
{"material": "amorphous Ge₃₃Si₁₉Se₄₈", "family": "chalcogenide glasses", "design": {"Ge": 33, "As": 0, "Sb": 0, "Si": 19, "Ga": 0, "chalcogens": {"Se": 100}}, "nominal_atomic_percent": {"Ge": 33, "Si": 19, "Se": 48.0}, "method": "One small cell of this glass, which a learned potential quenched from the melt. r²SCAN-D3 in the DFT code relaxed the atoms without spin, in a cell whose volume the potential had set, and HSE06 was run on the result. A gap lies between a cell's highest filled and lowest empty levels at Γ. The gap without tail states leaves about four orbitals per hundred atoms out of each band. The formation energy is from the elements' crystals, with no correction. The quench is many orders of magnitude faster than any real melt's, and the glass has no hydrogen or pores, so a deposited film may be denser or lighter. This composition may crystallise or unmix when it is really melted. In tests r²SCAN-D3 lowered the potential's resting cells by 20 to 75 meV/atom, so the potential's structures are approximate.", "check_against_measurements": "None of these values has been checked against measurements.", "atoms_in_the_cell": {"Ge": 26, "Se": 38, "Si": 15}, "shows_crystalline_order": false, "formation_energy_ev_per_atom": -0.157, "r2scan_gap_ev": 0.754, "r2scan_gap_without_tail_states_ev": 1.454, "hse06_gap_ev": 1.089, "hse06_gap_without_tail_states_ev": 1.829, "relaxation": {"converged": true, "steps": 10, "energy_change_ev": -2.262, "largest_force_left_ev_per_angstrom": 0.029}, "structure_from_the_learned_potential": {"cubic_cell_side_angstrom": 13.02, "positions_angstrom": {"Ge": [[12.132, 8.432, 11.569], [11.626, 7.529, 9.342], [1.3, 4.799, 7.325], [0.452, 2.459, 6.864], [10.848, 0.888, 2.492], [11.883, 9.245, 7.392], [0.122, 12.891, 2.815], [2.384, 1.349, 12.17], [0.815, 10.922, 1.436], [1.927, 0.903, 5.401], [9.74, 0.514, 4.795], [9.899, 3.558, 10.559], [1.998, 3.624, 0.768], [9.919, 8.057, 12.615], [2.552, 7.076, 1.16], [8.981, 4.581, 8.38], [11.159, 11.793, 6.325], [2.601, 1.182, 9.566], [11.546, 12.529, 11.547], [0.278, 6.995, 0.109], [5.178, 6.423, 10.075], [9.225, 5.705, 11.954], [7.554, 1.804, 4.586], [12.462, 3.381, 10.755], [0.087, 10.586, 12.105], [9.318, 6.695, 9.64]], "Se": [[6.769, 6.021, 12.198], [10.968, 2.234, 6.333], [8.739, 10.291, 8.198], [7.417, 7.677, 5.434], [6.431, 5.175, 8.229], [8.293, 9.606, 11.751], [10.066, 8.234, 2.016], [0.646, 9.117, 3.012], [0.114, 5.519, 9.389], [6.293, 8.851, 1.863], [12.962, 1.14, 12.706], [5.611, 0.379, 1.788], [3.423, 5.357, 12.532], [4.073, 12.713, 5.526], [0.854, 8.283, 6.4], [3.928, 8.931, 4.422], [11.506, 4.061, 3.13], [4.316, 3.414, 5.654], [12.789, 4.614, 13.011], [2.128, 5.405, 2.942], [10.702, 6.098, 6.204], [7.106, 11.125, 4.863], [8.722, 2.745, 1.038], [5.519, 4.09, 2.256], [9.21, 1.206, 10.554], [0.408, 11.975, 5.12], [8.107, 4.14, 4.918], [5.445, 11.873, 11.459], [1.81, 1.53, 3.073], [3.133, 3.661, 9.191], [5.732, 8.656, 9.261], [2.073, 10.844, 10.78], [6.076, 1.463, 8.077], [5.453, 2.5, 11.629], [9.955, 12.294, 0.676], [0.203, 1.179, 8.873], [3.273, 11.06, 1.436], [10.559, 9.634, 5.084]], "Si": [[6.263, 0.593, 12.663], [5.492, 1.432, 5.853], [3.304, 12.061, 12.272], [6.19, 9.128, 4.146], [7.948, 8.675, 9.674], [8.44, 9.642, 5.989], [4.968, 3.451, 7.849], [12.236, 7.589, 2.138], [5.436, 4.334, 0.0], [12.932, 5.828, 3.515], [4.015, 8.845, 2.127], [10.365, 4.089, 5.106], [6.853, 2.206, 2.332], [8.577, 0.871, 12.721], [12.961, 6.276, 5.82]]}}, "structure_relaxed_by_dft": {"cubic_cell_side_angstrom": 13.02, "positions_angstrom": {"Ge": [[12.244, 8.225, 11.52], [11.566, 7.493, 9.221], [1.398, 4.96, 7.225], [0.505, 2.516, 6.873], [10.911, 1.099, 2.255], [12.226, 9.474, 7.779], [12.957, 12.756, 2.741], [2.156, 1.336, 11.881], [0.789, 10.825, 1.42], [1.804, 0.932, 5.278], [9.891, 0.474, 4.63], [10.096, 3.768, 10.371], [2.193, 3.267, 0.727], [10.042, 7.893, 12.595], [2.523, 6.933, 1.308], [8.888, 4.57, 8.191], [11.188, 11.985, 6.512], [2.726, 0.899, 9.339], [11.352, 12.388, 11.428], [0.316, 6.776, 0.124], [5.015, 6.394, 10.104], [9.141, 5.759, 11.642], [7.621, 1.708, 4.628], [12.683, 3.473, 10.637], [12.974, 10.521, 12.121], [9.205, 6.755, 9.382]], "Se": [[6.727, 6.093, 12.178], [10.963, 2.243, 6.287], [8.409, 10.603, 8.245], [7.335, 7.807, 5.542], [6.31, 5.226, 8.301], [8.592, 9.626, 11.703], [10.156, 8.337, 1.963], [0.712, 9.092, 3.047], [0.223, 5.667, 9.354], [6.241, 8.716, 1.842], [12.881, 0.917, 12.625], [5.692, 0.339, 1.86], [3.457, 5.356, 12.633], [3.98, 12.791, 5.514], [0.871, 8.259, 6.483], [3.932, 9.015, 4.4], [11.539, 4.124, 3.168], [4.375, 3.423, 5.76], [12.942, 4.357, 0.053], [2.143, 5.504, 3.221], [10.572, 6.171, 6.183], [7.283, 11.148, 4.655], [8.555, 2.853, 0.974], [5.51, 4.092, 2.326], [9.098, 1.531, 10.554], [0.346, 11.949, 5.12], [8.106, 4.09, 4.903], [5.367, 11.944, 11.442], [1.72, 1.342, 2.903], [3.187, 3.422, 9.354], [5.703, 8.675, 9.556], [2.053, 10.614, 10.887], [6.226, 1.48, 8.101], [5.379, 2.511, 11.731], [9.841, 12.341, 0.654], [0.293, 0.996, 8.686], [3.24, 11.08, 1.454], [10.641, 9.61, 5.562]], "Si": [[6.24, 0.603, 12.706], [5.505, 1.437, 5.919], [3.183, 12.104, 12.212], [6.2, 9.175, 4.096], [7.956, 8.775, 9.646], [8.415, 9.752, 6.112], [4.976, 3.388, 8.001], [12.287, 7.562, 2.146], [5.515, 4.346, 0.079], [12.924, 5.912, 3.645], [3.95, 8.852, 2.117], [10.358, 4.158, 5.107], [6.878, 2.214, 2.424], [8.542, 0.976, 12.666], [12.879, 6.26, 5.93]]}}, "run_times": ["a learned potential's quench at 0.5 K/ps in LAMMPS, 4 melts to a run, 4 runs (400 atoms): 5,971 to 6,049 s each on 4 vCPUs (AMD EPYC).", "a learned potential's quench of 6 small cells in LAMMPS (79 atoms): 256 s on 4 vCPUs (AMD EPYC).", "r²SCAN-D3 relaxation, 6 runs (79 atoms): 85 to 269 s each on 16 vCPUs (AMD EPYC, Intel Xeon).", "r²SCAN-D3 single point, 6 runs (79 atoms): 10 to 18 s each on 16 vCPUs (AMD EPYC, Intel Xeon).", "HSE06 single point, 6 runs (79 atoms): 24 to 46 s each on 16 vCPUs (AMD EPYC)."]}